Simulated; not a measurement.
{"formula": "Ca2AuGeSi2", "space_group": "Fmmm", "property": "orbital make-up of the electronic states", "method": {"name": "r²SCAN, with Löwdin's projections of the states", "program": "our DFT code", "known_error": "In our tests on 61 crystals, our DFT code and VASP agreed within 0.05 eV on a centre and 1 point on a share nine times in ten, but another choice of orbitals often changes a share by 10 to 60% of itself, and typically moves a centre by 0.1 eV, or by 0.3 for an early metal's d and 0.7 for a metal's p."}, "notes": ["Our DFT code projects the states on free atoms' orbitals, made orthogonal by Löwdin's method, and our own script averages over energy, so counts and shares are approximate.", "A shell's centre is the mean energy of the middle 80% of its filled states, over all its element's atoms, and its marks are the means around their 10% and 90% points. Its count includes its share of the bonds, so a formally empty shell has one too.", "Energies are from the Fermi level, and states are counted down to −12 eV, or −17 for Ge 4s, Ge 4p and Si 3p. A shell may have gaps between its marks, so its centre is a mean and needn't be a level. Weight in a distant band can pull a mark far out, and the centre too.", "Densities of states are of both spins, and are converged to about 5%, except beside narrow peaks and in dips. Those at the Fermi level are averaged over about 0.1 eV, so beside a steep edge they take in its tail.", "The rest of the states lies in shells that aren't named, such as most elements' outer s, or in no orbital, as between the atoms. Most metals' empty p shells aren't projected on, so their neighbours' counts and shares take in part of that weight.", "The empty d shell of Ca is projected on for the shares, and not for the counts.", "The d shell of Ca is wide enough to take in part of the neighbours' states, so its weight at the Fermi level can be too high.", "These states are calculated without spin–orbit coupling, which would split Au 5d."], "values": {"filled_shells": {"Au 5d": {"electrons_per_atom": 9.7, "centre_eV": -5.65, "lower_mark_eV": -6.9, "upper_mark_eV": -4.3}, "Ge 4s": {"electrons_per_atom": 1.4, "centre_eV": -9.33, "lower_mark_eV": -11.4, "upper_mark_eV": -3.6}, "Ge 4p": {"electrons_per_atom": 3.5, "centre_eV": -3.26, "lower_mark_eV": -7.3, "upper_mark_eV": -0.8}, "Si 3p": {"electrons_per_atom": 3.4, "centre_eV": -3.39, "lower_mark_eV": -7.7, "upper_mark_eV": -0.9}}, "states_at_the_fermi_level_per_eV_per_atom": 0.12, "mean_states_per_eV_per_atom_in_ranges_from_the_fermi_level": {"−1.5 to 0 eV": 0.31, "−0.3 to 0 eV": 0.16, "0 to 0.3 eV": 0.14, "0 to 1.5 eV": 0.3}, "shares_at_the_fermi_level_percent": {"Ca 3d": 40, "Si 3p": 33, "Ge 4p": 11, "Au 5d": 3, "the rest": 14}, "states_at_the_fermi_level_per_eV_per_atom_of_its_element": {"Ca 3d": 0.14, "Au 5d": 0.021, "Ge 4s": 0.001, "Ge 4p": 0.077, "Si 3p": 0.11}}, "structure": {"cell": {"a": 8.305, "b": 8.708, "c": 14.371}, "sites": [["Ca", "8f", 0.25, 0.25, 0.25], ["Ca", "8h", 0, 0.2476, 0], ["Au", "8i", 0, 0, 0.3378], ["Ge", "8i", 0, 0, 0.1631], ["Si", "16n", 0.2513, 0, 0.4195]], "relaxed_in": "r²SCAN", "starting_structure": "a guess, made by putting other elements into a known structure and scaling its cell"}, "ground_state": {"method": "r²SCAN", "program": "our DFT code", "energy_above_hull_meV_per_atom": 0, "magnetic_order": "none"}, "notes_on_the_results": {"notes": ["Within 1.5 eV of the Fermi level the density of states, per eV and atom and averaged over about 0.1 eV, is highest (0.51) at the upper end of that range. Within 1.5 eV of the Fermi level it is lowest (0.12) at the Fermi level."]}, "run_times": {"this_property": ["Our DFT code, r²SCAN single point with density of states, 2 runs (12 atoms, 7×7×7 k-mesh, 12×12×12 k-mesh for the density of states): 27 to 35 s each on 16 vCPUs (AMD EPYC).", "Of these, the runs added for the analysis of the shells (methods run: r²SCAN) used 7.2 vCPU-minutes.", "Of these, the runs added for the analysis of the Fermi level (methods run: r²SCAN) used 9.3 vCPU-minutes.", "A calculation may also rest on runs that weren't added for it."]}}